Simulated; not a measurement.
{"series": "Reactions of AlH2(C2H5) in the gas: exchange at Al–C2H5", "what_changes": "the other molecule", "about": "These values are gathered from the members' own records, and the series may have further members that aren't given here. A pair of members is compared in the methods that have both. The methods disagree on it if two put it in opposite orders, each by more than any stated margin, and it's otherwise too close to tell if one is within that margin. Signs are counted likewise. A percentage is null where the mean size is within the margin. Agreement between methods doesn't show that they're right.", "quantities": [{"quantity": "the reaction's enthalpy at 298 K, in kJ/mol", "methods_and_checks": ["Single points in def2-TZVPD in PySCF, on ωB97X-D3(BJ) structures (or in a few cases ωB97X-V's) that the learned potential OrbMol-v2 proposed, with harmonic thermal terms. Each is one reaction of free molecules in the gas, which was listed by rule, and the pair may react faster in another way. Against measurements on small molecules, ωB97M-V missed three of our five marks. Its reaction enthalpies are off by 7 kJ/mol on average (8%) in 27 cases with no transition metal, which passed, and by 20 (24%) in 14 with one, which missed. Its 16 rates of abstraction are off threefold on average, which passed. Its 12 other rates are off twentyfold, and their changes between like cases by 106%, which missed. The worst are its only two of transition metals: Ti(NMe2)4 with NH3 is ten million times too slow, for no known reason, and Fe(CO)4 with H2, which changes spin, 20,000 times too fast. Its 20 activation energies are off by 7 kJ/mol (42%), which missed. In that order CCSD(T), which lacks that Ti case, is off by 6%, 16%, elevenfold, eightfold and 21%. Four more cases have no calculated rate. Nearly all the rates are of silanes and germanes, and none is of Mo, W, Ru, Rh or Ir, nor of an exchange between centres, a silylation, an addition to an oxo or a transfer of O."], "members": [{"member": "AlH2(C2H5) + BH3 → AlH3 + BH2CH2CH3", "note": "Its own record has doubts.", "ωB97M-V": -21.6, "PW6B95-D3(BJ)": -21.9, "PBE0-D3(BJ)": -23.4, "r²SCAN-D4": -22.6}, {"member": "AlH2(C2H5) + H2 → AlH3 + C2H6", "ωB97M-V": -21.9, "PW6B95-D3(BJ)": -23.2, "PBE0-D3(BJ)": -22.0, "r²SCAN-D4": -18.5}, {"member": "AlH2(C2H5) + SiH4 → AlH3 + SiH3CH2CH3", "ωB97M-V": -3.4, "PW6B95-D3(BJ)": -2.2, "PBE0-D3(BJ)": -3.3, "r²SCAN-D4": -1.6}], "agreement": {"margin": 4.0, "all methods": {"on_each_member's_sign": {"agree": 2, "disagree": 0, "too_close_to_tell": 1}, "on_each_pair's_order": {"agree": 2, "disagree": 0, "too_close_to_tell": 1}}, "PW6B95-D3(BJ) against ωB97M-V": {"on_each_member's_sign": {"agree": 2, "disagree": 0, "too_close_to_tell": 1}, "on_each_pair's_order": {"agree": 2, "disagree": 0, "too_close_to_tell": 1}, "mean_difference": -0.133, "mean_absolute_difference_as_percent_of_the_mean_size": 6.0, "mean_absolute_difference_in_changes_between_members_as_percent_of_their_mean_size": 13.5}, "PBE0-D3(BJ) against ωB97M-V": {"on_each_member's_sign": {"agree": 2, "disagree": 0, "too_close_to_tell": 1}, "on_each_pair's_order": {"agree": 2, "disagree": 0, "too_close_to_tell": 1}, "mean_difference": -0.6, "mean_absolute_difference_as_percent_of_the_mean_size": 4.3, "mean_absolute_difference_in_changes_between_members_as_percent_of_their_mean_size": 10.3}, "r²SCAN-D4 against ωB97M-V": {"on_each_member's_sign": {"agree": 2, "disagree": 0, "too_close_to_tell": 1}, "on_each_pair's_order": {"agree": 2, "disagree": 0, "too_close_to_tell": 1}, "mean_difference": 1.4, "mean_absolute_difference_as_percent_of_the_mean_size": 13.2, "mean_absolute_difference_in_changes_between_members_as_percent_of_their_mean_size": 23.8}}}, {"quantity": "the enthalpy of the fastest path's highest saddle over the free reactants at 298 K, in kJ/mol", "methods_and_checks": ["Single points in def2-TZVPD in PySCF, on ωB97X-D3(BJ) structures (or in a few cases ωB97X-V's) that the learned potential OrbMol-v2 proposed, with harmonic thermal terms. Each is one reaction of free molecules in the gas, which was listed by rule, and the pair may react faster in another way. Against measurements on small molecules, ωB97M-V missed three of our five marks. Its reaction enthalpies are off by 7 kJ/mol on average (8%) in 27 cases with no transition metal, which passed, and by 20 (24%) in 14 with one, which missed. Its 16 rates of abstraction are off threefold on average, which passed. Its 12 other rates are off twentyfold, and their changes between like cases by 106%, which missed. The worst are its only two of transition metals: Ti(NMe2)4 with NH3 is ten million times too slow, for no known reason, and Fe(CO)4 with H2, which changes spin, 20,000 times too fast. Its 20 activation energies are off by 7 kJ/mol (42%), which missed. In that order CCSD(T), which lacks that Ti case, is off by 6%, 16%, elevenfold, eightfold and 21%. Four more cases have no calculated rate. Nearly all the rates are of silanes and germanes, and none is of Mo, W, Ru, Rh or Ir, nor of an exchange between centres, a silylation, an addition to an oxo or a transfer of O."], "members": [{"member": "AlH2(C2H5) + H2 → AlH3 + C2H6", "ωB97M-V": 102.4, "PW6B95-D3(BJ)": 96.7, "PBE0-D3(BJ)": 83.1, "r²SCAN-D4": 79.5}, {"member": "AlH2(C2H5) + SiH4 → AlH3 + SiH3CH2CH3", "ωB97M-V": 86.3, "PW6B95-D3(BJ)": 75.0, "PBE0-D3(BJ)": 69.5, "r²SCAN-D4": 70.1}], "agreement": {"margin": 4.0, "all methods": {"on_each_member's_sign": {"agree": 2, "disagree": 0}, "on_each_pair's_order": {"agree": 1, "disagree": 0}}, "PW6B95-D3(BJ) against ωB97M-V": {"on_each_member's_sign": {"agree": 2, "disagree": 0}, "on_each_pair's_order": {"agree": 1, "disagree": 0}, "mean_difference": -8.5, "mean_absolute_difference_as_percent_of_the_mean_size": 9.0, "mean_absolute_difference_in_changes_between_members_as_percent_of_their_mean_size": 34.8}, "PBE0-D3(BJ) against ωB97M-V": {"on_each_member's_sign": {"agree": 2, "disagree": 0}, "on_each_pair's_order": {"agree": 1, "disagree": 0}, "mean_difference": -18.1, "mean_absolute_difference_as_percent_of_the_mean_size": 19.1, "mean_absolute_difference_in_changes_between_members_as_percent_of_their_mean_size": 15.5}, "r²SCAN-D4 against ωB97M-V": {"on_each_member's_sign": {"agree": 2, "disagree": 0}, "on_each_pair's_order": {"agree": 1, "disagree": 0}, "mean_difference": -19.6, "mean_absolute_difference_as_percent_of_the_mean_size": 20.7, "mean_absolute_difference_in_changes_between_members_as_percent_of_their_mean_size": 41.6}}}]}